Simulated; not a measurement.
{"solid": "CoI2", "about": "A crystal that was tested as a rival to conductors in their atomic layer deposition. It may be unstable, or no solid at these temperatures. It was relaxed from a database's structure, with no shaking. No other forms were searched, so this needn't be the lowest or the usual one.", "method": "Plane-wave PAW DFT, with no Hubbard U or spin–orbit coupling. rev-vdW-DF2 made the structures, and the other functionals are single points on those. Each energy had a search for lower electronic states, and is extrapolated to no smearing. optB88-vdW is close kin to rev-vdW-DF2, so their agreement shows little, and RPBE has no dispersion, which leaves layered and molecular crystals strained or unbound. Every functional's thermal terms come from rev-vdW-DF2's harmonic phonons (by phonopy), at a fixed volume, with no electronic, magnetic or configurational entropy. Melting, sublimation and other changes of phase are ignored.", "lab_check": "This sort of solid hasn't been checked against measurements here.", "formation_in_eV_an_atom": {"from": "solid Co and I₂ as an ideal gas at 1 bar", "static_energy": {"rev-vdW-DF2": -0.282, "r²SCAN+rVV10": -0.473, "optB88-vdW": -0.35, "RPBE": 0.017}, "agreement_on_that": "The methods do not agree on the sign, and range over 0.49 eV an atom, or 180% of their mean.", "enthalpy_at_298_K": {"rev-vdW-DF2": -0.27, "r²SCAN+rVV10": -0.461, "optB88-vdW": -0.338, "RPBE": 0.029}, "free_energy_at_200_°C": {"rev-vdW-DF2": -0.021, "r²SCAN+rVV10": -0.212, "optB88-vdW": -0.089, "RPBE": 0.277}, "free_energy_at_300_°C": {"rev-vdW-DF2": 0.03, "r²SCAN+rVV10": -0.162, "optB88-vdW": -0.038, "RPBE": 0.328}, "free_energy_at_400_°C": {"rev-vdW-DF2": 0.079, "r²SCAN+rVV10": -0.112, "optB88-vdW": 0.011, "RPBE": 0.378}}, "in_rev-vdW-DF2": {"space_group": "C2/m (12)", "begun_in": "P-3m1", "volume_in_Å³_an_atom": 27.67, "shortest_distances_in_Å": {"Co–I": 2.653}, "structure": {"cell": {"a_Å": 7.384, "b_Å": 7.504, "c_Å": 3.856, "alpha": 75.113, "beta": 74.865, "gamma": 54.313}, "fractional_positions": "Co 0.0000 0.0000 0.0000; I 0.2764 0.9609 0.3813; I 0.2149 0.5616 0.1117; Co 0.5000 0.5000 0.5000; I 0.7851 0.4384 0.8883; I 0.7236 0.0391 0.6187"}, "phonons": {"atoms_in_the_supercell": 30, "highest_in_cm⁻¹_with_no_LO–TO_splitting": 196, "zero_point_energy_in_eV_an_atom": 0.02, "entropy_at_298_K_in_J/K_a_mole_of_formula_units": 134.4}}, "Kohn–Sham_gap_in_eV_on_the_k-mesh,_which_can_miss_the_band_edges_or_a_crossing": {"rev-vdW-DF2": 0.0, "r²SCAN+rVV10": 0.39, "optB88-vdW": 0.0, "RPBE": 0.0}, "moments_in_μB": {"rev-vdW-DF2": {"largest_on_an_atom": 1.58, "net_a_formula_unit": 0.45}, "r²SCAN+rVV10": {"largest_on_an_atom": 2.39, "net_a_formula_unit": 0.0}, "optB88-vdW": {"largest_on_an_atom": 1.52, "net_a_formula_unit": 0.42}, "RPBE": {"largest_on_an_atom": 1.71, "net_a_formula_unit": 0.51}}, "doubts": ["Only collinear magnetic orders that fit this cell were searched. Without a U these functionals describe such a salt's open d shells poorly."], "run_times": ["rev-vdW-DF2 relaxation of a crystal, 2 runs (6 atoms): 18 to 30 s each on 16 vCPUs (AMD EPYC).", "rev-vdW-DF2 single point, with a search for lower electronic states, 2 runs (6 atoms): 34 to 74 s each on 16 vCPUs (AMD EPYC).", "r²SCAN+rVV10 single point, with a search for lower electronic states (6 atoms): 99 s on 16 vCPUs (AMD EPYC).", "optB88-vdW single point, with a search for lower electronic states (6 atoms): 29 s on 16 vCPUs (AMD EPYC).", "RPBE single point, with a search for lower electronic states (6 atoms): 22 s on 16 vCPUs (AMD EPYC).", "rev-vdW-DF2 forces for phonopy's finite displacements, in the DFT code (30 atoms): 185 s on 16 vCPUs (AMD EPYC)."]}